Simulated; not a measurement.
{"material": "Fm-3m YN(100) on P-3m1 Ba₃MgNb₂O₉(11-20)", "family": "junctions of semiconductors and insulators", "design": {"substrate": "Ba3MgNb2O9", "film": "YN", "fit": 1}, "method": "One abrupt interface between two stoichiometric slabs in vacuum, at 0 K, with the film strained to the substrate. Indices are on the axes of each space group's standard setting. Each crystal was relaxed beforehand in r²SCAN+rVV10 in VASP. The learned potential PET-MAD ranked its faces and endings, and with D3 chose the arrangement, and but for magnetic metals and some other magnets set the film's thinning and inner displacements and each slab's far face, which DFT holds as they are. r²SCAN+rVV10 in our DFT code (PAW, 480 eV, dipole correction) relaxed up to 6 Å on each side of the interface, and the same atoms of each slab alone, for up to three pairs of endings. The values are those of the pair with the highest work of separation less the cost of its two cuts, which is the potential's less what the bare slabs gain in DFT. Band edges are those of the unstrained bulk crystals in HSE06, plus any spin–orbit shift from r²SCAN in VASP, lined up by the atoms' potentials in each slab's middle, and followed to the interface along any field there.", "check_against_measurements": {"summary": "The valence offsets were compared with published measurements on 103 pairs, whatever face was measured, and the conduction offsets on 40, many of them derived from measured gaps. They were 0.91 and 0.93 eV off (root mean square). Half of the valence offsets were within 0.38 eV, but 19 missed by over 1 eV, and the worst by 3.9 eV. Sorted afterwards, those with a face that is said to be made neutral by a partly filled plane, or with a warning of a field, did no better than predicting no change, and those with a gap of over 6 eV were about 1.2 eV off. The work and the dipole are unchecked. About a fifth of the library was added after this comparison: most of its magnets, ordered alloys and semimetals, every crystal of over 24 atoms, and those with Pr, Nd or a noble gas.", "properties": {"valence offset": {"bar": "missed, with a mean error in a change of 0.92 eV, against a bar of 0.35 and 1.76 for predicting no change", "least_change_taken_as_resolved": "0.95 eV"}, "conduction offset": {"bar": "missed, with a mean error in a change of 0.70 eV, against a bar of 0.35 and 1.42 for predicting no change", "least_change_taken_as_resolved": "0.95 eV"}}}, "known_limit": "Our DFT code often warns that a k-mesh, which is shifted off Γ, lacks the crystal's symmetry. For 107 bulk crystals with that warning, the HSE06 gaps were within 0.1 eV of VASP's. Its effect on the slabs is untested.", "warnings": ["Nothing tests how far the two crystals would react in time, or whether this interface could be grown. Other faces, endings or oxygen contents can give very different values."], "caution": "Some of these results are doubtful; see the notes after them.", "substrate": {"formula": "Ba3MgNb2O9", "space_group": "P-3m1", "lattice_lengths_A": [5.762, 5.762, 7.072], "face": "(11-20)", "cells_in_the_ending": 1, "outer_planes_before_relaxing": "O₃, Ba₃MgNb₂O₃ at 1.4 Å, O₆ at 2.9 Å (the cut goes through a plane of O₆, and leaves it partly filled, with O₃)", "on_the_relaxed_bare_face": "each element's outermost atom lies at a depth of 0.0 Å for O, 1.1 Å for Ba, 1.2 Å for Nb and 1.7 Å for Mg", "hse06_gap_eV": 4.26, "r2scan_rvv10_gap_without_spin_orbit_coupling_eV": 3.29, "spin_orbit_coupling_included": true, "bare_ionisation_energy_eV": 7.1, "bare_electron_affinity_eV": 2.84}, "film": {"formula": "YN", "space_group": "Fm-3m", "lattice_lengths_A": [4.887, 4.887, 4.887], "face": "(100)", "cells_in_the_ending": 1, "outer_planes_before_relaxing": "YN, YN at 2.4 Å", "on_the_relaxed_bare_face": "each element's outermost atom lies at a depth of 0.0 Å for Y and 0.0 Å for N", "note": "The lattice lengths are the unstrained crystal's, and the bare levels the strained film's.", "hse06_gap_eV": 1.06, "r2scan_rvv10_gap_without_spin_orbit_coupling_eV": 0.55, "spin_orbit_coupling_included": true, "bare_ionisation_energy_eV": 3.9, "bare_electron_affinity_eV": 2.84}, "fit": "6 cells of YN(100) on 1 of Ba₃MgNb₂O₉(11-20), with [011] along [0001], in 70.6 Å² and 225 atoms; the film is strained by +2.3% and −3.7% in the plane and +0.4% along its normal", "values": {"valence_offset_eV": 3.23, "conduction_offset_eV": 0.04, "work_of_separation_J_per_m2": 0.89, "shortest_distance_across_A": 2.29, "interface_dipole_eV": 0.03, "alignment": "between types I and II, as the two conduction edges are nearly level"}, "standard_errors": {}, "definitions": {"valence_offset_eV": "The film's valence edge less the substrate's.", "conduction_offset_eV": "The film's conduction edge less the substrate's.", "work_of_separation_J_per_m2": "The energy to part the interface into two relaxed slabs, with the film still strained.", "shortest_distance_across_A": "The shortest distance between an atom of the substrate and one of the film.", "interface_dipole_eV": "How far joining raises the film's levels against the substrate's, from where a common vacuum level puts them."}, "search": ["the learned potential PET-MAD, with D3's dispersion, relaxed 32 placings, and has a work of separation of 1.04 J/m² for this one", "Ba₃MgNb₂O₉ ends, before relaxing and in one cell of its face, in O₃, Ba₃MgNb₂O₃ at 1.4 Å, O₆ at 2.9 Å (the cut goes through a plane of O₆, and leaves it partly filled, with O₃)", "YN ends, before relaxing and in one cell of its face, in YN, YN at 2.4 Å"], "other_endings": [], "bonding": "shortest distance across 2.29 Å (Y–O, the film's atom first); contacts within 1.17 times their covalent radii and 0.7 Å of both atoms' shortest: Y–O 7.1 per nm² at 2.29–2.98 Å, N–Ba 2.8 per nm² at 3.15–3.31 Å, Y–Nb 1.4 per nm² at 3.56 Å, Y–Ba 1.4 per nm² at 3.96 Å", "structure": {"cell_A": [[7.072, 0.0, 0.0], [0.0, 9.98, 0.0], [0.0, 0.0, 57.6]], "symbols": "O O O Ba Ba Ba Mg Nb Nb O O O O O O O O O Ba Ba Ba Mg Nb Nb O O O O O O O O O Ba Ba Ba Mg Nb Nb O O O O O O O O O Ba Ba Ba Mg Nb Nb O O O O O O O O O Ba Ba Ba Mg Nb Nb O O O O O O O O O Ba Ba Ba Mg Nb Nb O O O O O O O O O Ba Ba Ba Mg Nb Nb O O O O O O Y N Y N Y N Y N Y N Y N Y N Y N Y N Y N Y N Y N Y N Y N Y N Y N Y N Y N Y N Y N Y N Y N Y N Y N Y N Y N Y N Y N Y N Y N Y N Y N Y N Y N Y N Y N Y N Y N Y N Y N Y N Y N Y N Y N Y N Y N Y N Y N Y N Y N Y N Y N Y N Y N Y N Y N Y N Y N Y N Y N", "substrate_atoms": 105, "positions_from_the_learned_potential_A": [[0.17, 2.38, 7.1], [2.36, 5.95, 6.89], [4.81, 4.14, 6.81], [0.02, 0.08, 8.3], [4.77, 6.4, 8.15], [2.38, 3.41, 7.82], [3.49, 9.96, 8.47], [1.4, 6.6, 8.28], [5.79, 3.18, 7.99], [0.07, 5.15, 8.22], [2.2, 8.44, 8.1], [4.67, 1.57, 8.09], [4.8, 4.1, 9.55], [2.43, 5.94, 9.66], [7.03, 7.56, 9.52], [7.0, 2.43, 9.76], [2.25, 0.91, 9.61], [4.77, 9.07, 9.61], [7.04, 4.96, 11.02], [4.7, 1.73, 11.06], [2.36, 8.35, 11.15], [3.59, 4.96, 11.05], [1.24, 1.74, 11.05], [5.83, 8.31, 11.06], [0.0, 9.94, 11.07], [2.3, 3.31, 11.07], [4.8, 6.69, 11.08], [4.76, 9.13, 12.47], [2.31, 0.85, 12.47], [0.0, 2.49, 12.51], [0.0, 7.48, 12.51], [2.31, 5.84, 12.55], [4.76, 4.14, 12.55], [0.0, 9.98, 13.95], [4.72, 6.65, 13.95], [2.36, 3.33, 13.95], [3.54, 9.98, 13.95], [1.27, 6.65, 13.95], [5.8, 3.33, 13.95], [0.0, 4.99, 13.95], [2.31, 8.27, 13.95], [4.76, 1.71, 13.95], [4.76, 4.14, 15.35], [2.31, 5.84, 15.35], [0.0, 7.48, 15.39], [0.0, 2.49, 15.39], [2.31, 0.85, 15.43], [4.76, 9.13, 15.43], [0.0, 4.99, 16.83], [4.72, 1.66, 16.83], [2.36, 8.32, 16.83], [3.54, 4.99, 16.83], [1.27, 1.66, 16.83], [5.8, 8.32, 16.83], [0.0, 9.98, 16.83], [2.31, 3.28, 16.83], [4.76, 6.7, 16.83], [4.76, 9.13, 18.23], [2.31, 0.85, 18.23], [0.0, 2.49, 18.27], [0.0, 7.48, 18.27], [2.31, 5.84, 18.31], [4.76, 4.14, 18.31], [0.0, 9.98, 19.71], [4.72, 6.65, 19.71], [2.36, 3.33, 19.71], [3.54, 9.98, 19.71], [1.27, 6.65, 19.71], [5.8, 3.33, 19.71], [0.0, 4.99, 19.71], [2.31, 8.27, 19.71], [4.76, 1.71, 19.71], [4.76, 4.14, 21.11], [2.31, 5.84, 21.11], [0.0, 7.48, 21.15], [0.0, 2.49, 21.15], [2.31, 0.85, 21.19], [4.76, 9.13, 21.19], [7.05, 4.96, 22.53], [4.71, 1.71, 22.58], [2.36, 8.36, 22.49], [3.59, 4.96, 22.55], [1.24, 1.71, 22.59], [5.82, 8.34, 22.57], [0.01, 9.93, 22.6], [2.3, 3.29, 22.62], [4.8, 6.7, 22.62], [4.75, 9.11, 24.09], [2.27, 0.88, 24.08], [6.98, 2.41, 23.89], [7.03, 7.54, 24.15], [2.42, 5.96, 23.98], [4.79, 4.04, 24.04], [7.03, 0.08, 25.48], [4.76, 6.52, 25.38], [2.57, 3.37, 25.53], [3.5, 0.01, 25.38], [1.33, 6.61, 25.32], [5.99, 3.32, 25.55], [0.0, 5.04, 25.25], [2.2, 8.34, 25.7], [4.77, 1.64, 25.79], [4.88, 4.28, 26.71], [2.1, 5.69, 26.71], [0.34, 2.43, 26.5], [3.08, 0.17, 50.79], [4.84, 8.49, 50.74], [1.31, 1.84, 48.4], [3.07, 0.17, 48.41], [3.08, 0.17, 45.94], [4.85, 1.84, 45.94], [4.85, 8.49, 43.49], [3.08, 0.17, 43.49], [3.08, 0.17, 41.03], [1.31, 8.49, 41.03], [1.31, 1.84, 38.58], [3.08, 0.17, 38.58], [3.08, 0.17, 36.13], [4.85, 1.84, 36.13], [1.31, 1.84, 33.67], [3.08, 0.17, 33.67], [3.08, 0.2, 31.17], [1.3, 8.5, 31.16], [1.22, 1.88, 28.73], [3.09, 0.18, 28.74], [3.08, 6.83, 50.79], [4.84, 5.16, 50.74], [1.31, 8.49, 48.4], [3.07, 6.83, 48.41], [3.08, 6.83, 45.94], [4.85, 8.49, 45.94], [4.85, 5.16, 43.49], [3.08, 6.83, 43.49], [3.08, 6.83, 41.03], [1.31, 5.16, 41.03], [1.31, 8.49, 38.58], [3.08, 6.83, 38.58], [3.08, 6.83, 36.13], [4.85, 8.49, 36.13], [1.31, 8.49, 33.67], [3.08, 6.83, 33.67], [3.08, 6.81, 31.23], [1.31, 5.19, 31.25], [1.38, 8.46, 28.77], [3.18, 6.89, 28.98], [3.08, 3.5, 50.79], [4.84, 1.84, 50.74], [1.31, 5.17, 48.4], [3.07, 3.5, 48.41], [3.08, 3.5, 45.94], [4.85, 5.16, 45.94], [4.85, 1.84, 43.49], [3.08, 3.5, 43.49], [3.08, 3.5, 41.03], [1.31, 1.84, 41.03], [1.31, 5.16, 38.58], [3.08, 3.5, 38.58], [3.08, 3.5, 36.13], [4.85, 5.16, 36.13], [1.31, 5.16, 33.67], [3.08, 3.5, 33.67], [3.07, 3.49, 31.19], [1.3, 1.81, 31.23], [1.29, 5.15, 28.79], [3.0, 3.44, 28.87], [6.61, 0.17, 50.79], [1.31, 8.49, 50.74], [4.85, 1.84, 48.4], [6.61, 0.17, 48.41], [6.61, 0.17, 45.94], [1.31, 1.84, 45.94], [1.31, 8.49, 43.49], [6.61, 0.17, 43.49], [6.61, 0.17, 41.03], [4.85, 8.49, 41.03], [4.85, 1.84, 38.58], [6.61, 0.17, 38.58], [6.61, 0.17, 36.13], [1.31, 1.84, 36.13], [4.85, 1.84, 33.67], [6.61, 0.17, 33.67], [6.62, 0.19, 31.17], [4.87, 8.51, 31.21], [4.82, 1.87, 28.64], [6.62, 0.14, 28.73], [6.61, 6.83, 50.79], [1.31, 5.16, 50.74], [4.85, 8.49, 48.4], [6.61, 6.83, 48.41], [6.61, 6.83, 45.94], [1.31, 8.49, 45.94], [1.31, 5.16, 43.49], [6.61, 6.83, 43.49], [6.61, 6.83, 41.03], [4.85, 5.16, 41.03], [4.85, 8.49, 38.58], [6.61, 6.83, 38.58], [6.61, 6.83, 36.13], [1.31, 8.49, 36.13], [4.85, 8.49, 33.67], [6.61, 6.83, 33.67], [6.63, 6.81, 31.21], [4.84, 5.16, 31.26], [4.85, 8.48, 28.89], [6.61, 6.84, 28.78], [6.61, 3.5, 50.79], [1.31, 1.84, 50.74], [4.85, 5.17, 48.4], [6.61, 3.5, 48.41], [6.61, 3.5, 45.94], [1.31, 5.16, 45.94], [1.31, 1.84, 43.49], [6.61, 3.5, 43.49], [6.61, 3.5, 41.03], [4.85, 1.84, 41.03], [4.85, 5.16, 38.58], [6.61, 3.5, 38.58], [6.61, 3.5, 36.13], [1.31, 5.16, 36.13], [4.85, 5.16, 33.67], [6.61, 3.5, 33.67], [6.6, 3.49, 31.24], [4.82, 1.81, 31.19], [4.85, 5.14, 28.82], [6.61, 3.53, 29.03]], "relaxed_positions_A": [[0.17, 2.38, 7.1], [2.36, 5.95, 6.89], [4.81, 4.14, 6.81], [0.02, 0.08, 8.3], [4.77, 6.4, 8.15], [2.38, 3.41, 7.82], [3.49, 9.96, 8.47], [1.4, 6.6, 8.28], [5.79, 3.18, 7.99], [0.07, 5.15, 8.22], [2.2, 8.44, 8.1], [4.67, 1.57, 8.09], [4.8, 4.1, 9.55], [2.43, 5.94, 9.66], [7.03, 7.56, 9.52], [7.0, 2.43, 9.76], [2.25, 0.91, 9.61], [4.77, 9.07, 9.61], [7.04, 4.96, 11.02], [4.7, 1.73, 11.06], [2.36, 8.35, 11.15], [3.59, 4.96, 11.05], [1.24, 1.74, 11.05], [5.83, 8.31, 11.06], [0.0, 9.94, 11.07], [2.3, 3.31, 11.07], [4.8, 6.69, 11.08], [4.76, 9.13, 12.47], [2.31, 0.85, 12.47], [0.0, 2.49, 12.51], [0.0, 7.48, 12.51], [2.31, 5.84, 12.55], [4.76, 4.14, 12.55], [0.0, 9.98, 13.95], [4.72, 6.65, 13.95], [2.36, 3.33, 13.95], [3.54, 9.98, 13.95], [1.27, 6.65, 13.95], [5.8, 3.33, 13.95], [0.0, 4.99, 13.95], [2.31, 8.27, 13.95], [4.76, 1.71, 13.95], [4.76, 4.14, 15.35], [2.31, 5.84, 15.35], [0.0, 7.48, 15.39], [0.0, 2.49, 15.39], [2.31, 0.85, 15.43], [4.76, 9.13, 15.43], [0.0, 4.99, 16.83], [4.72, 1.66, 16.83], [2.36, 8.32, 16.83], [3.54, 4.99, 16.83], [1.27, 1.66, 16.83], [5.8, 8.32, 16.83], [0.0, 9.98, 16.83], [2.31, 3.28, 16.83], [4.76, 6.7, 16.83], [4.76, 9.13, 18.23], [2.31, 0.85, 18.23], [0.0, 2.49, 18.27], [0.0, 7.48, 18.27], [2.31, 5.84, 18.31], [4.76, 4.14, 18.31], [0.0, 9.98, 19.71], [4.72, 6.65, 19.71], [2.36, 3.33, 19.71], [3.54, 9.98, 19.71], [1.27, 6.65, 19.71], [5.8, 3.33, 19.71], [0.0, 4.99, 19.71], [2.31, 8.27, 19.71], [4.76, 1.71, 19.71], [4.76, 4.14, 21.11], [2.31, 5.84, 21.11], [0.0, 7.48, 21.15], [0.0, 2.49, 21.15], [2.31, 0.85, 21.19], [4.76, 9.13, 21.19], [7.04, 4.97, 22.55], [4.71, 1.7, 22.61], [2.35, 8.37, 22.54], [3.59, 4.97, 22.57], [1.25, 1.7, 22.62], [5.81, 8.34, 22.61], [-0.0, 9.94, 22.59], [2.3, 3.29, 22.61], [4.79, 6.71, 22.58], [4.72, 9.09, 24.09], [2.26, 0.87, 24.09], [6.99, 2.44, 23.85], [7.01, 7.55, 24.11], [2.4, 5.99, 23.95], [4.79, 4.07, 24.02], [7.01, 0.05, 25.55], [4.73, 6.52, 25.43], [2.58, 3.35, 25.55], [3.46, 0.01, 25.47], [1.32, 6.59, 25.33], [5.98, 3.29, 25.52], [0.01, 5.05, 25.24], [2.14, 8.33, 25.7], [4.79, 1.66, 25.65], [4.91, 4.23, 26.71], [2.19, 5.67, 26.65], [0.33, 2.43, 26.46], [3.13, 0.23, 50.72], [4.9, 8.55, 50.67], [1.37, 1.9, 48.33], [3.13, 0.23, 48.34], [3.13, 0.23, 45.87], [4.9, 1.9, 45.87], [4.9, 8.55, 43.42], [3.13, 0.23, 43.42], [3.13, 0.23, 40.96], [1.36, 8.55, 40.96], [1.36, 1.9, 38.51], [3.13, 0.23, 38.51], [3.13, 0.23, 36.06], [4.9, 1.9, 36.06], [1.36, 1.9, 33.6], [3.13, 0.23, 33.6], [3.12, 0.26, 31.15], [1.37, 8.56, 31.08], [1.26, 1.94, 28.7], [3.15, 0.24, 28.51], [3.13, 6.89, 50.72], [4.9, 5.22, 50.67], [1.37, 8.55, 48.33], [3.13, 6.89, 48.34], [3.13, 6.89, 45.87], [4.9, 8.55, 45.87], [4.9, 5.22, 43.42], [3.13, 6.89, 43.42], [3.13, 6.89, 40.96], [1.36, 5.22, 40.96], [1.36, 8.55, 38.51], [3.13, 6.89, 38.51], [3.13, 6.89, 36.06], [4.9, 8.55, 36.06], [1.36, 8.55, 33.6], [3.13, 6.89, 33.6], [3.13, 6.88, 31.16], [1.36, 5.26, 31.18], [1.45, 8.53, 28.69], [3.25, 6.95, 28.89], [3.13, 3.56, 50.72], [4.9, 1.9, 50.67], [1.37, 5.22, 48.33], [3.13, 3.56, 48.34], [3.13, 3.56, 45.87], [4.9, 5.22, 45.87], [4.9, 1.9, 43.42], [3.13, 3.56, 43.42], [3.13, 3.56, 40.96], [1.36, 1.9, 40.96], [1.36, 5.22, 38.51], [3.13, 3.56, 38.51], [3.13, 3.56, 36.06], [4.9, 5.22, 36.06], [1.36, 5.22, 33.6], [3.13, 3.56, 33.6], [3.12, 3.55, 31.14], [1.36, 1.86, 31.16], [1.35, 5.2, 28.75], [3.05, 3.5, 28.83], [6.67, 0.23, 50.72], [1.36, 8.55, 50.67], [4.9, 1.9, 48.33], [6.66, 0.23, 48.34], [6.67, 0.23, 45.87], [1.36, 1.9, 45.87], [1.36, 8.55, 43.42], [6.67, 0.23, 43.42], [6.67, 0.23, 40.96], [4.9, 8.55, 40.96], [4.9, 1.9, 38.51], [6.67, 0.23, 38.51], [6.67, 0.23, 36.06], [1.36, 1.9, 36.06], [4.9, 1.9, 33.6], [6.67, 0.23, 33.6], [6.67, 0.25, 31.12], [4.92, 8.57, 31.13], [4.86, 1.94, 28.62], [6.68, 0.21, 28.67], [6.67, 6.89, 50.72], [1.36, 5.22, 50.67], [4.9, 8.55, 48.33], [6.66, 6.89, 48.34], [6.67, 6.89, 45.87], [1.36, 8.55, 45.87], [1.36, 5.22, 43.42], [6.67, 6.89, 43.42], [6.67, 6.89, 40.96], [4.9, 5.22, 40.96], [4.9, 8.55, 38.51], [6.67, 6.89, 38.51], [6.67, 6.89, 36.06], [1.36, 8.55, 36.06], [4.9, 8.55, 33.6], [6.67, 6.89, 33.6], [6.69, 6.88, 31.17], [4.9, 5.23, 31.18], [4.93, 8.55, 28.82], [6.67, 6.91, 28.61], [6.67, 3.56, 50.72], [1.36, 1.9, 50.67], [4.9, 5.22, 48.33], [6.66, 3.56, 48.34], [6.67, 3.56, 45.87], [1.36, 5.22, 45.87], [1.36, 1.9, 43.42], [6.67, 3.56, 43.42], [6.67, 3.56, 40.96], [4.9, 1.9, 40.96], [4.9, 5.22, 38.51], [6.67, 3.56, 38.51], [6.67, 3.56, 36.06], [1.36, 5.22, 36.06], [4.9, 5.22, 33.6], [6.67, 3.56, 33.6], [6.64, 3.55, 31.18], [4.87, 1.87, 31.11], [4.9, 5.2, 28.78], [6.69, 3.61, 28.97]], "largest_force_eV_per_A": 0.083}, "notes_on_the_results": {"warnings": ["Ba₃MgNb₂O₉'s bare levels, and so the dipole, are those of its partly filled plane, and may be far from a real surface's. So may the line-up, where the crystals hardly bond."]}, "run_times": ["structure search with the learned potential PET-MAD and D3 (225 atoms): 606 s on 16 vCPUs (AMD EPYC).", "r²SCAN+rVV10 potentials and edges of a bulk crystal in our DFT code, 2 runs (2 to 15 atoms): 4 to 8 s each on 16 vCPUs (AMD EPYC).", "HSE06 band edges of a bulk crystal in our DFT code, 2 runs (2 to 15 atoms): 5 to 10 s each on 16 vCPUs (AMD EPYC).", "r²SCAN+rVV10 relaxation of a slab in our DFT code, 3 runs (105 to 225 atoms): 50 to 986 s each on 16 vCPUs (AMD EPYC).", "r²SCAN+rVV10 single point of a slab in our DFT code, 3 runs (105 to 225 atoms): 44 to 366 s each on 16 vCPUs (AMD EPYC)."]}